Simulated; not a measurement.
{"formula": "Ba2Sb2Se5", "space_group": "P2_1", "property": "orbital make-up of the electronic states", "method": {"name": "r²SCAN+rVV10, with Löwdin's projections of the states", "program": "our DFT code", "known_error": "In our tests on 61 crystals, our DFT code and VASP agreed within 0.05 eV on a centre and 1 point on a share nine times in ten, but another choice of orbitals often changes a share by 10 to 60% of itself, and typically moves a centre by 0.1 eV, or by 0.3 for an early metal's d and 0.7 for a metal's p."}, "notes": ["Our DFT code projects the states on free atoms' orbitals, made orthogonal by Löwdin's method, and our own script averages over energy, so counts and shares are approximate.", "A shell's centre is the mean energy of the middle 80% of its filled states, over all its element's atoms, and its marks are the means around their 10% and 90% points. Its count includes its share of the bonds, so a formally empty shell has one too.", "Energies are from the valence-band top, and states are counted down to −17 eV. A shell may have gaps between its marks, so its centre is a mean and needn't be a level. Weight in a distant band can pull a mark far out, and the centre too.", "The shares of the highest filled and the lowest empty state are means over any states that are degenerate with them. Those within 0.3 eV can differ, since a flatter band nearby can outweigh that state.", "The rest of the states lies in shells that aren't named, such as most elements' outer s, or in no orbital, as between the atoms. Most metals' empty p shells aren't projected on, so their neighbours' counts and shares take in part of that weight.", "The empty d shell of Ba is projected on for the shares, and not for the counts.", "The d shell of Ba is wide enough to take in part of the neighbours' states, so its weight in the filled states can be too high.", "These states are calculated without spin–orbit coupling, which would split Ba 5p, Sb 5p and Se 4p.", "The remaining notes are on the crystal's structure and ground state.", "The gap in r²SCAN+rVV10 is typically 20 to 30% too narrow, by our tests."], "values": {"filled_shells": {"Ba 5p": {"electrons_per_atom": 6.0, "centre_eV": -13.01, "lower_mark_eV": -13.6, "upper_mark_eV": -12.3}, "Sb 5s": {"electrons_per_atom": 1.8, "centre_eV": -8.84, "lower_mark_eV": -13.7, "upper_mark_eV": -2.0}, "Sb 5p": {"electrons_per_atom": 2.7, "centre_eV": null, "lower_mark_eV": null, "upper_mark_eV": -1.4}, "Se 4p": {"electrons_per_atom": 4.8, "centre_eV": -2.21, "lower_mark_eV": -4.8, "upper_mark_eV": -0.9}}, "shares_within_0.3_eV_of_the_valence_band_top_percent": {"Se 4p": 65, "Sb 5s": 15, "Sb 5p": 14, "Ba 5d": 3, "the rest": 4}, "shares_within_0.3_eV_of_the_conduction_band_bottom_percent": {"Sb 5p": 39, "Se 4p": 33, "Sb 5s": 10, "Ba 5d": 7, "the rest": 11}, "shares_of_the_highest_filled_state_percent": {"Se 4p": 61, "Sb 5s": 17, "Sb 5p": 16, "Ba 5d": 2, "the rest": 3}, "shares_of_the_lowest_empty_state_percent": {"Sb 5p": 38, "Se 4p": 31, "Sb 5s": 11, "Ba 5d": 8, "the rest": 11}}, "structure": {"cell": {"a": 9.585, "b": 12.673, "c": 10.418, "beta": 116.89}, "sites": [["Ba", "2a", 0.0758, 0, 0.155], ["Ba", "2a", 0.1693, 0.3467, 0.3517], ["Ba", "2a", 0.3136, 0.8438, 0.6443], ["Ba", "2a", 0.4203, 0.5094, 0.8547], ["Sb", "2a", 0.1381, 0.1935, 0.7445], ["Sb", "2a", 0.2513, 0.6606, 0.2457], ["Sb", "2a", 0.2814, 0.774, 0.9965], ["Sb", "2a", 0.4673, 0.0767, 0.4906], ["Se", "2a", 0.0293, 0.2341, 0.9407], ["Se", "2a", 0.077, 0.3776, 0.6291], ["Se", "2a", 0.1275, 0.6762, 0.759], ["Se", "2a", 0.1482, 0.6066, 0.4349], ["Se", "2a", 0.2007, 0.9605, 0.8949], ["Se", "2a", 0.2156, 0.0881, 0.5143], ["Se", "2a", 0.2808, 0.484, 0.1323], ["Se", "2a", 0.3824, 0.177, 0.2581], ["Se", "2a", 0.4438, 0.8876, 0.3857], ["Se", "2a", 0.4481, 0.269, 0.9936]], "relaxed_in": "r²SCAN+rVV10", "starting_structure": "a guess, made by putting other elements into another crystal's structure, and relaxing or resizing it with learned potentials"}, "ground_state": {"method": "r²SCAN+rVV10", "program": "our DFT code", "energy_above_hull_meV_per_atom": 3, "magnetic_order": "none"}, "notes_on_the_results": {"notes": ["Part of Sb 5p lies far down, among the s bands, which pull its lower mark down to −11.7 eV, and can pull its centre too, which comes out at −4.29 eV, so neither is given as a value.", "The highest energy at which Ba 5p holds most of the states is −12.64 eV, with no empty range between that and the next filled states."]}, "run_times": {"this_property": ["Our DFT code, r²SCAN+rVV10 single point with density of states, 2 runs (36 atoms, 3×3×3 k-mesh, 210-point k-mesh for the density of states): 20 to 23 min each on 16 vCPUs (Intel Xeon).", "Of these, the runs added for the analysis of the shells (methods run: r²SCAN+rVV10) used 6.1 vCPU-hours.", "Of these, the runs added for the analysis of the band edges (methods run: r²SCAN+rVV10) used 5.3 vCPU-hours.", "A calculation may also rest on runs that weren't added for it."]}}